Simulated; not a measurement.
{"series": "Pairs of an interstitial F with a defect between the sites in fluorite-type CaF2, at the charge 0", "what_changes": "the partner", "about": "These values are gathered from the members' own records, and the series may have further members that aren't given here. A pair of members is compared in the methods that have both. The methods disagree on it if two put it in opposite orders, each by more than any stated margin, and it's otherwise too close to tell if one is within that margin. Signs are counted likewise. A percentage is null where the mean size is within the margin. Agreement between methods doesn't show that they're right.", "quantities": [{"quantity": "the relaxation volume, in Å³", "methods_and_checks": ["Plane-wave PAW DFT, from supercells' stresses, with each method on its own lattice. Against measurements, and as a share of their mean size, HSE06 missed the volumes of 12 dopants in Si, Ge, GaAs and diamond by 20% on average, the pressure shifts of 16 levels in Si, Ge, GaAs and InP by 19%, and the traceless dipoles of 6 defects in Si and diamond by 26%, with every clear sign right. Most of those levels' shifts are largely the band's own. No other host was checked, and so no oxide or nitride."], "members": [{"member": "an interstitial F", "HSE06": 16.9, "r²SCAN": 14.9, "HSEsol": 15.1}, {"member": "an interstitial H", "HSE06": 10.3, "DD-r²SCAN": 8.9, "r²SCAN": 9.5}], "agreement": {"margin": 0.7, "all methods": {"on_each_member's_sign": {"agree": 2, "disagree": 0}, "on_each_pair's_order": {"agree": 1, "disagree": 0}}, "r²SCAN against HSE06": {"on_each_member's_sign": {"agree": 2, "disagree": 0}, "on_each_pair's_order": {"agree": 1, "disagree": 0}, "mean_difference": -1.4, "mean_absolute_difference_as_percent_of_the_mean_size": 10.3, "mean_absolute_difference_in_changes_between_members_as_percent_of_their_mean_size": 18.2}}}]}